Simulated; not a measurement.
{"formula": "Mn4Co8Ga3Al", "space_group": "R-3m", "property": "magnetic ground state among collinear orders", "method": {"name": "r²SCAN", "program": "dft", "known_error": "On metals of V to Ni other than oxides and halides in our tests, it told rightly whether a magnet has a net moment or is an antiferromagnet in 82 of 96, made strong magnets' net moments 14% too large on average, and gave moments to 13 of 22 that have no magnetic order. Its competing phases and elements may have used any of our builds. Put on one zero, their energies agreed within 0.13 meV per atom in nine of ten, but about one magnetic run in fifty ended in another state."}, "notes": ["The moments are spins alone, and a site's is that within a sphere whose radius is about 0.4 of its atom's shortest bond.", "A label such as Mn1 counts that element's sites, in the structure's order.", "The polarisation is averaged over about 0.1 eV.", "Moments that are too large can reverse the polarisation's sign, as they do in iron.", "In our tests r²SCAN made most magnetic metals' net moments too large, a few by over half. A weak moment can be several times too large, and even a large one may not be real."], "caution": "Some of these results are doubtful; see the notes after them.", "values": {"magnetic_order": "ferrimagnetic", "kind_of_order_is_decided_in_this_method": true, "net_moment_μB_per_formula_unit": 0.01, "magnetisation_T": 0.0, "site_moments_μB": {"Mn1": 3.14, "Mn2": -3.16, "Co1": -1.09, "Co2": 1.16, "Co3": -1.1, "Co4": 1.09, "Ga1": 0.08, "Al": -0.1}, "spin_polarisation_at_fermi_level_percent": 5, "list_of_orders": [{"order": "parallel spins", "energy_meV_per_magnetic_atom": 0}, {"order": "the ground state's order (spins opposed in none of the Co2–Mn1 pairs at 2.45 Å, none of the Co3–Mn2 pairs at 2.46 Å and all of the Co4–Mn2 pairs at 2.47 Å)", "energy_meV_per_magnetic_atom": 4.2}, {"order": "spins opposed in none of the Co2–Mn1 pairs at 2.45 Å, 1/4 of the Co3–Mn2 pairs at 2.46 Å and none of the Co4–Mn2 pairs at 2.47 Å", "energy_meV_per_magnetic_atom": 4.2}]}, "structure": {"cell": {"a": 4.036, "c": 39.598}, "sites": [["Mn", "6c", 0, 0, 0.1265], ["Mn", "6c", 0, 0, 0.3737], ["Co", "6c", 0, 0, 0.0637], ["Co", "6c", 0, 0, 0.1878], ["Co", "6c", 0, 0, 0.3121], ["Co", "6c", 0, 0, 0.4366], ["Ga", "3a", 0, 0, 0], ["Ga", "6c", 0, 0, 0.2499], ["Al", "3b", 0, 0, 0.5]], "relaxed_in": "r²SCAN", "starting_structure": "a guess, made by putting other elements into another crystal's structure, and relaxing or resizing it with learned potentials"}, "ground_state": {"method": "r²SCAN", "program": "dft", "energy_above_hull_meV_per_atom": 0}, "notes_on_the_results": {"notes": ["By their coarse meshes of k-points, the list's energies can be several meV off.", "Spins are parallel out to 2.45 Å, and opposed in all of the Co1–Mn1 pairs at 2.49 Å and in all of the Co4–Mn2 pairs at 2.49 Å.", "This is the lowest state found from 60 collinear starts. The list's distances and energies, per Mn or Co atom, are from rougher runs with fewer k-points, on the structure relaxed from parallel spins. With the two compared states relaxed and with the full k-points, this state lies 8.2 meV per Mn or Co atom below parallel spins. The list leaves out further states, from +9.3 up.", "This order ends lower than in the list, after a relaxation that shifts atoms by up to 0.05 Å."]}}